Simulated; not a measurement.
{"formula": "GaCr5S8", "space_group": "Cm", "property": "a calculation that gave no result", "of": {"calculation": "magnetocrystalline anisotropy", "settings": {"functional": "r2SCAN", "self-consistent": false}}, "method": {"name": "magnetocrystalline anisotropy, for the crystal as relaxed in r²SCAN", "program": "dft"}, "notes": ["The remaining notes are on the crystal's structure and ground state.", "r²SCAN can choose the wrong magnetic order, or give one to a crystal that really has none."], "caution": "The crystal's structure or ground state is in some doubt; see the notes after the results.", "structure": {"cell": {"a": 17.942, "b": 3.461, "c": 8.553, "beta": 105.23}, "sites": [["Ga", "2a", 0, 0, 0], ["Cr", "2a", 0.1194, 0, 0.4373], ["Cr", "2a", 0.1629, 0, 0.793], ["Cr", "2a", 0.455, 0, 0.4566], ["Cr", "2a", 0.7523, 0, 0.12], ["Cr", "2a", 0.8043, 0, 0.4829], ["S", "2a", 0.0339, 0, 0.6059], ["S", "2a", 0.2219, 0, 0.3024], ["S", "2a", 0.2874, 0, 0.9673], ["S", "2a", 0.3752, 0, 0.6387], ["S", "2a", 0.5442, 0, 0.2832], ["S", "2a", 0.6254, 0, 0.947], ["S", "2a", 0.6985, 0, 0.6174], ["S", "2a", 0.8823, 0, 0.2986]], "relaxed_in": "r²SCAN", "starting_structure": "a guess, made by putting other elements into another crystal's structure, and relaxing or resizing it with learned potentials"}, "ground_state": {"method": "r²SCAN", "program": "dft", "energy_above_hull_meV_per_atom": 65, "magnetic_order": "ferrimagnetic"}, "notes_on_the_results": {"notes": ["The anisotropy is not settled, since the spins' response to spin–orbit coupling comes out unstable. An unstable response may be the method's fault, or the calculated collinear order may be no minimum.", "The remaining notes are on the crystal's structure and ground state.", "The crystal's relaxation moved far from the starting structure.", "The crystal's relaxation began in space group C2/m with 14 atoms in the primitive cell, and didn't keep that symmetry.", "The crystal lies 65 meV per atom above another structure of this formula, one built by analogy with a form of CuGaCr₄S₈, in space group F-43m.", "Without a U, the gap in r²SCAN of a compound with moments on an open d shell can be several times too narrow."]}, "run_times": {"this_calculation": ["r²SCAN single point with force-theorem magnetic anisotropy, stopped by an error, 3 runs (14 atoms, 60 k-points, spin-polarised): 50 to 92 s each on 16 vCPUs (AMD EPYC), summing to 3.3 min."]}}